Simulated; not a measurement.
{"formula": "HgMnPoO6", "space_group": "P312", "property": "magnetic ground state among collinear orders", "method": {"name": "r²SCAN", "program": "dft", "known_error": "On insulators without a U in our tests, it told rightly whether a magnet has a net moment or is an antiferromagnet in 124 of 135, missed measured ordered moments by 0.4 μB on average, and gave an order to 9 of 22 that really have none."}, "notes": ["The moments are spins alone, and a site's is that within a sphere whose radius is about 0.4 of its atom's shortest bond.", "The values with spin–orbit coupling rest on a further run, with no atom moved and the spins started along c. All the others leave it out.", "Nearly all the compounds of Po from which the hull is built are copies of like elements' compounds, so a missing competing phase is likelier than usual."], "caution": "Some of these results are doubtful; see the notes after them.", "values": {"magnetic_order": "antiferromagnetic", "kind_of_order_is_decided_in_this_method": true, "net_moment_μB_per_formula_unit": 0.0, "site_moments_μB": {"Mn": [2.43, -2.43]}, "with_spin_orbit": {"sizes_of_spin_moments_μB": {"Mn": 2.43}}, "without_it_on_the_same_k_points": {"sizes_of_spin_moments_μB": {"Mn": 2.43}}, "list_of_orders": [{"order": "the ground state's order (spins opposed in none of the Mn–Mn pairs at 4.92 Å and 2/3 at 5.22 Å)", "energy_meV_per_magnetic_atom": -14.8}, {"order": "spins opposed in half of the Mn–Mn pairs at 4.92 Å and 2/3 at 5.22 Å", "energy_meV_per_magnetic_atom": -14.1}, {"order": "spins opposed in all of the Mn–Mn pairs at 4.92 Å and 2/3 at 5.22 Å", "energy_meV_per_magnetic_atom": -13.2}, {"order": "parallel spins", "energy_meV_per_magnetic_atom": 0}]}, "structure": {"cell": {"a": 5.222, "c": 4.921}, "sites": [["Hg", "1a", 0, 0, 0], ["Mn", "1d", "1/3", "2/3", 0.5], ["Po", "1f", "2/3", "1/3", 0.5], ["O", "6l", 0.0229, 0.3819, 0.7201]], "relaxed_in": "r²SCAN", "starting_structure": "a guess, made by putting other elements into another crystal's structure, with its cell estimated from like compounds, by learned potentials and a fit to DFT's volumes"}, "ground_state": {"method": "r²SCAN", "program": "dft", "energy_above_hull_meV_per_atom": 126}, "notes_on_the_results": {"notes": ["By their coarse meshes of k-points, the list's energies can be several meV off.", "Spins are parallel out to 4.92 Å, and opposed in 2/3 of the Mn–Mn pairs at 5.22 Å and in 2/3 at 7.18 Å. The spins form alternating (100) layers, 4.5 Å apart.", "This is the lowest state found from ten collinear starts. The list's distances and energies, per Mn, are from rougher runs with fewer k-points, on the structure relaxed from parallel spins. With the two compared states relaxed and with the full k-points, this state lies 15.0 meV per Mn below parallel spins. The list leaves out further states, from +0.6 up.", "By our own fit to the orders' energies, the couplings compete. So a non-collinear order, which this search leaves out, is likely to be lower.", "Without a U, the gap in r²SCAN of a compound with moments on an open d shell can be several times too narrow."]}}